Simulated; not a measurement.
{"material": "P6₃mc GaN(0001)A on P6₃/mmc InGaO₃(0001)", "family": "junctions of semiconductors and insulators", "design": {"substrate": "InGaO3", "film": "GaN", "fit": 1}, "method": "One abrupt interface between two stoichiometric slabs in vacuum, at 0 K, with the film strained to the substrate. Indices are on the axes of each space group's standard setting. Each crystal was relaxed beforehand in r²SCAN+rVV10 in VASP. The learned potential PET-MAD ranked its faces and endings, and with D3 chose the arrangement, and but for magnetic metals and some other magnets set the film's thinning and inner displacements and each slab's far face, which DFT holds as they are. r²SCAN+rVV10 in our DFT code (PAW, 480 eV, dipole correction) relaxed up to 6 Å on each side of the interface, and the same atoms of each slab alone, for up to three pairs of endings. The values are those of the pair with the highest work of separation less the cost of its two cuts, which is the potential's less what the bare slabs gain in DFT. Band edges are those of the unstrained bulk crystals in HSE06, plus any spin–orbit shift from r²SCAN in VASP, lined up by the atoms' potentials in each slab's middle, and followed to the interface along any field there.", "check_against_measurements": {"summary": "The valence offsets were compared with published measurements on 103 pairs, whatever face was measured, and the conduction offsets on 40, many of them derived from measured gaps. They were 0.91 and 0.93 eV off (root mean square). Half of the valence offsets were within 0.38 eV, but 19 missed by over 1 eV, and the worst by 3.9 eV. Sorted afterwards, those with a face that is said to be made neutral by a partly filled plane, or with a warning of a field, did no better than predicting no change, and those with a gap of over 6 eV were about 1.2 eV off. The work and the dipole are unchecked. About a fifth of the library was added after this comparison: most of its magnets, ordered alloys and semimetals, every crystal of over 24 atoms, and those with Pr, Nd or a noble gas.", "properties": {"valence offset": {"bar": "missed, with a mean error in a change of 0.92 eV, against a bar of 0.35 and 1.76 for predicting no change", "least_change_taken_as_resolved": "0.95 eV"}, "conduction offset": {"bar": "missed, with a mean error in a change of 0.70 eV, against a bar of 0.35 and 1.42 for predicting no change", "least_change_taken_as_resolved": "0.95 eV"}}}, "warnings": ["InGaO₃'s bare levels, and so the dipole, are those of its partly filled plane, and may be far from a real surface's.", "Nothing tests whether the two crystals would react, or whether this interface could be grown. Other faces, endings or oxygen contents can give very different values."], "caution": "Some of these results are doubtful; see the notes after them.", "substrate": {"formula": "InGaO3", "space_group": "P6_3/mmc", "lattice_lengths_A": [3.322, 3.322, 12.027], "face": "(0001)", "cells_in_the_ending": 2, "outer_planes_before_relaxing": "GaO, O₂ at 2.0 Å", "hse06_gap_eV": 3.3, "r2scan_rvv10_gap_without_spin_orbit_coupling_eV": 2.19, "spin_orbit_coupling_included": true, "bare_ionisation_energy_eV": 8.01, "bare_electron_affinity_eV": 4.71}, "film": {"formula": "GaN", "space_group": "P6_3mc", "lattice_lengths_A": [3.182, 3.182, 5.183], "face": "(0001)A", "cells_in_the_ending": 4, "outer_planes_before_relaxing": "N, Ga₄ at 2.0 Å, N₄ at 2.6 Å", "note": "The lattice lengths are the unstrained crystal's, and the bare levels the strained film's.", "hse06_gap_eV": 3.2, "r2scan_rvv10_gap_without_spin_orbit_coupling_eV": 2.32, "spin_orbit_coupling_included": true, "bare_ionisation_energy_eV": 7.32, "bare_electron_affinity_eV": 4.12}, "fit": "4 cells of GaN(0001)A on 4 of InGaO₃(0001), with [1-210] along [11-20], in 38.2 Å² and 132 atoms; the film is strained by +4.4% and +4.4% in the plane and −2.1% along its normal", "values": {"valence_offset_eV": 0.49, "conduction_offset_eV": 0.39, "work_of_separation_J_per_m2": 2.64, "shortest_distance_across_A": 1.79, "interface_dipole_eV": -0.2, "alignment": "staggered (type II), with the lower conduction edge in InGaO₃ and the higher valence edge in GaN"}, "standard_errors": {}, "definitions": {"valence_offset_eV": "The film's valence edge less the substrate's.", "conduction_offset_eV": "The film's conduction edge less the substrate's.", "work_of_separation_J_per_m2": "The energy to part the interface into two relaxed slabs, with the film still strained.", "shortest_distance_across_A": "The shortest distance between an atom of the substrate and one of the film.", "interface_dipole_eV": "How far joining raises the film's levels against the substrate's, from where a common vacuum level puts them."}, "search": ["the learned potential PET-MAD, with D3's dispersion, relaxed 32 placings of 2 pairs of endings, and has a work of separation of 2.53 J/m² for this one", "InGaO₃(0001) is made neutral by a partly filled outer plane, and ends, before relaxing and in 2 cells of its face, in GaO, O₂ at 2.0 Å", "GaN(0001)A is made neutral by a partly filled outer plane, and ends, before relaxing and in 4 cells of its face, in N, Ga₄ at 2.0 Å, N₄ at 2.6 Å"], "other_endings": ["in the same DFT with GaN ending in Ga₃, N₄ at 0.6 Å, Ga₄ at 2.6 Å, which ranks 1.59 J/m² behind: valence offset +2.15 eV, conduction offset +2.05 eV, dipole +0.19 eV and work of separation 1.28 J/m² (its joined cell's furthest atom, of Ga, moved 1.67 Å; less sure, for a field in a slab, charge in r²SCAN's own bands, states deep in a bare slab's gap and a rearranged joined cell)"], "bonding": "shortest distance across 1.79 Å (Ga–O, the film's atom first); contacts within 1.17 times their covalent radii and 0.7 Å of both atoms' shortest: Ga–O 5.2 per nm² at 1.79–1.85 Å, N–Ga 5.2 per nm² at 1.91–1.93 Å", "structure": {"cell_A": [[-6.643, 0.0, 0.0], [3.322, -5.753, 0.0], [0.0, 0.0, 56.0]], "symbols": "Ga O O O In In O O Ga O Ga O O O In In O O Ga O Ga O O O In In O O O Ga Ga O O O In In O O Ga O Ga O O O In In O O Ga O Ga O O O In In O O O Ga N N N Ga Ga Ga Ga N N N N Ga Ga Ga Ga N N N N Ga Ga Ga Ga N N N N Ga Ga Ga Ga N N N N Ga Ga Ga Ga N N N N Ga Ga Ga Ga N N N N Ga Ga Ga Ga N N N N Ga Ga Ga Ga N N N N Ga Ga Ga Ga N", "substrate_atoms": 60, "positions_from_the_learned_potential_A": [[-1.29, -4.58, 7.82], [-2.06, -3.11, 7.12], [-0.04, -1.94, 9.68], [-1.62, -4.77, 9.6], [1.62, -2.9, 10.64], [-1.63, -2.86, 10.79], [-1.67, -0.96, 11.8], [-3.31, -3.83, 11.72], [-1.66, -0.96, 13.72], [1.66, -2.88, 13.72], [-3.32, -3.84, 13.72], [-1.66, -2.88, 13.72], [-1.66, -0.96, 15.67], [-3.32, -3.84, 15.67], [1.66, -2.88, 16.72], [-1.66, -2.88, 16.72], [-0.0, -1.92, 17.78], [-1.66, -4.79, 17.78], [-0.0, -1.92, 19.73], [1.66, -2.88, 19.73], [-1.66, -4.79, 19.73], [-1.66, -2.88, 19.73], [0.01, -1.93, 21.63], [-1.63, -4.84, 21.67], [1.62, -2.9, 22.85], [-1.62, -2.88, 22.65], [-1.53, -0.96, 23.82], [-3.23, -3.82, 23.78], [-4.41, -2.85, 26.25], [-2.87, -3.6, 25.61], [-2.95, -1.71, 7.82], [-3.72, -0.23, 7.12], [1.62, -4.82, 9.68], [-3.28, -1.89, 9.6], [-0.04, -0.02, 10.64], [0.03, -5.73, 10.79], [-0.01, -3.84, 11.8], [-4.97, -0.95, 11.72], [-0.0, -3.84, 13.72], [0.0, 0.0, 13.72], [-4.98, -0.96, 13.72], [-3.32, 0.0, 13.72], [-0.0, -3.84, 15.67], [-4.98, -0.96, 15.67], [0.0, 0.0, 16.72], [-3.32, 0.0, 16.72], [1.66, -4.79, 17.78], [-3.32, -1.92, 17.78], [1.66, -4.79, 19.73], [0.0, 0.0, 19.73], [-3.32, -1.92, 19.73], [-3.32, 0.0, 19.73], [1.66, -4.78, 21.69], [-3.36, -1.87, 21.78], [-3.32, -5.74, 22.57], [0.03, -5.75, 22.86], [-0.05, -3.87, 23.74], [-5.4, -1.1, 23.97], [-3.06, -5.5, 26.23], [-0.23, -1.35, 25.24], [-4.52, -0.79, 48.88], [-1.15, -0.79, 48.88], [-2.84, -3.7, 48.88], [-4.23, -2.56, 48.35], [-2.84, -0.15, 48.35], [-2.84, -5.59, 48.42], [-1.44, -2.56, 48.35], [-4.52, -2.73, 46.43], [0.48, -5.57, 46.43], [-2.84, -5.59, 46.4], [-1.16, -2.73, 46.43], [0.48, -3.68, 45.85], [-4.53, -0.78, 45.85], [-1.15, -0.78, 45.85], [-2.84, -3.71, 45.85], [0.48, -3.68, 43.9], [-4.5, -0.8, 43.9], [-1.18, -0.8, 43.9], [-2.84, -3.68, 43.9], [-4.5, -2.72, 43.32], [0.48, -5.59, 43.32], [-2.84, -5.59, 43.32], [-1.18, -2.72, 43.32], [-4.5, -2.72, 41.36], [0.48, -5.59, 41.36], [-2.84, -5.59, 41.36], [-1.18, -2.72, 41.36], [0.48, -3.68, 40.78], [-4.5, -0.8, 40.78], [-1.18, -0.8, 40.78], [-2.84, -3.68, 40.78], [0.48, -3.68, 38.82], [-4.5, -0.8, 38.82], [-1.18, -0.8, 38.82], [-2.84, -3.68, 38.82], [-4.5, -2.72, 38.25], [0.48, -5.59, 38.25], [-2.84, -5.59, 38.25], [-1.18, -2.72, 38.25], [-4.5, -2.72, 36.29], [0.48, -5.59, 36.29], [-2.84, -5.59, 36.29], [-1.18, -2.72, 36.29], [0.48, -3.68, 35.71], [-4.5, -0.8, 35.71], [-1.18, -0.8, 35.71], [-2.84, -3.68, 35.71], [0.48, -3.68, 33.75], [-4.5, -0.8, 33.75], [-1.18, -0.8, 33.75], [-2.84, -3.68, 33.75], [-4.5, -2.72, 33.17], [0.48, -5.59, 33.17], [-2.84, -5.59, 33.17], [-1.18, -2.72, 33.17], [-4.5, -2.72, 31.21], [0.48, -5.6, 31.19], [-2.83, -5.6, 31.22], [-1.17, -2.72, 31.22], [0.48, -3.65, 30.65], [-4.52, -0.81, 30.64], [-1.16, -0.81, 30.66], [-2.83, -3.68, 30.62], [0.48, -3.68, 28.68], [-4.51, -0.8, 28.65], [-1.18, -0.79, 28.7], [-2.82, -3.69, 28.69], [-4.48, -2.75, 28.04], [0.48, -5.59, 28.41], [-2.86, -5.57, 28.08], [-1.19, -2.72, 28.01], [-1.3, -2.63, 26.17]], "relaxed_positions_A": [[-1.29, -4.58, 7.82], [-2.06, -3.11, 7.12], [-0.04, -1.94, 9.68], [-1.62, -4.77, 9.6], [1.62, -2.9, 10.64], [-1.63, -2.86, 10.79], [-1.67, -0.96, 11.8], [-3.31, -3.83, 11.72], [-1.66, -0.96, 13.72], [1.66, -2.88, 13.72], [-3.32, -3.84, 13.72], [-1.66, -2.88, 13.72], [-1.66, -0.96, 15.67], [-3.32, -3.84, 15.67], [1.66, -2.88, 16.72], [-1.66, -2.88, 16.72], [0.0, -1.92, 17.78], [-1.66, -4.79, 17.78], [0.0, -1.92, 19.73], [1.66, -2.88, 19.73], [-1.66, -4.79, 19.73], [-1.66, -2.88, 19.73], [0.01, -1.93, 21.63], [-1.63, -4.84, 21.67], [1.63, -2.9, 22.85], [-1.62, -2.88, 22.65], [-1.53, -0.96, 23.82], [-3.23, -3.82, 23.78], [-4.4, -2.84, 26.25], [-2.87, -3.61, 25.6], [-2.95, -1.71, 7.82], [-3.72, -0.23, 7.12], [1.62, -4.82, 9.68], [-3.28, -1.89, 9.6], [-0.04, -0.02, 10.64], [0.03, -5.73, 10.79], [-0.01, -3.84, 11.8], [-4.97, -0.95, 11.72], [0.0, -3.84, 13.72], [0.0, 0.0, 13.72], [-4.98, -0.96, 13.72], [-3.32, 0.0, 13.72], [0.0, -3.84, 15.67], [-4.98, -0.96, 15.67], [0.0, 0.0, 16.72], [-3.32, 0.0, 16.72], [1.66, -4.79, 17.78], [-3.32, -1.92, 17.78], [1.66, -4.79, 19.73], [0.0, 0.0, 19.73], [-3.32, -1.92, 19.73], [-3.32, 0.0, 19.73], [1.66, -4.78, 21.69], [-3.36, -1.87, 21.78], [-3.32, -5.74, 22.57], [0.02, -5.75, 22.87], [-0.05, -3.87, 23.74], [-5.39, -1.1, 23.97], [-3.06, -5.5, 26.23], [-0.23, -1.35, 25.23], [-4.52, -0.79, 48.88], [-1.15, -0.79, 48.88], [-2.83, -3.7, 48.88], [-4.22, -2.56, 48.35], [-2.83, -0.15, 48.35], [-2.84, -5.59, 48.41], [-1.44, -2.57, 48.35], [-4.52, -2.73, 46.43], [0.48, -5.57, 46.43], [-2.84, -5.59, 46.4], [-1.16, -2.73, 46.43], [0.48, -3.68, 45.85], [-4.53, -0.78, 45.85], [-1.14, -0.78, 45.85], [-2.84, -3.71, 45.85], [0.48, -3.68, 43.9], [-4.5, -0.8, 43.9], [-1.18, -0.8, 43.9], [-2.84, -3.68, 43.9], [-4.5, -2.72, 43.32], [0.48, -5.6, 43.32], [-2.84, -5.6, 43.32], [-1.18, -2.72, 43.32], [-4.5, -2.72, 41.36], [0.48, -5.6, 41.36], [-2.84, -5.6, 41.36], [-1.18, -2.72, 41.36], [0.48, -3.68, 40.78], [-4.5, -0.8, 40.78], [-1.18, -0.8, 40.78], [-2.84, -3.68, 40.78], [0.48, -3.68, 38.82], [-4.5, -0.8, 38.82], [-1.18, -0.8, 38.82], [-2.84, -3.68, 38.82], [-4.5, -2.72, 38.25], [0.48, -5.6, 38.25], [-2.84, -5.6, 38.25], [-1.18, -2.72, 38.25], [-4.5, -2.72, 36.28], [0.48, -5.6, 36.28], [-2.84, -5.6, 36.28], [-1.18, -2.72, 36.28], [0.48, -3.68, 35.71], [-4.5, -0.8, 35.71], [-1.18, -0.8, 35.71], [-2.84, -3.68, 35.71], [0.48, -3.68, 33.75], [-4.5, -0.8, 33.75], [-1.18, -0.8, 33.75], [-2.84, -3.68, 33.75], [-4.5, -2.72, 33.17], [0.48, -5.6, 33.17], [-2.84, -5.6, 33.17], [-1.18, -2.72, 33.17], [-4.5, -2.72, 31.21], [0.48, -5.6, 31.19], [-2.84, -5.6, 31.22], [-1.17, -2.72, 31.22], [0.48, -3.65, 30.64], [-4.52, -0.81, 30.64], [-1.16, -0.81, 30.66], [-2.83, -3.68, 30.62], [0.48, -3.67, 28.68], [-4.51, -0.8, 28.65], [-1.18, -0.79, 28.7], [-2.82, -3.69, 28.69], [-4.48, -2.74, 28.03], [0.48, -5.59, 28.4], [-2.86, -5.57, 28.07], [-1.19, -2.72, 28.01], [-1.3, -2.63, 26.16]], "largest_force_eV_per_A": 0.034}, "notes_on_the_results": {"known_limit": "The crystals have begun to react or mix, which the values include, where atoms have lost at least half of their shortest bonds to their own crystal and are bonded to the other: 1 O of InGaO₃ (from Ga to Ga).", "warnings": ["Alone, the slab of GaN has states deep in its gap, as a face that isn't fully reconstructed does. Its bare levels, the dipole and the work may therefore be far from a real surface's.", "The joined cell has next to no gap in r²SCAN, so the offsets depend on how the states there are filled.", "The joined cell has rearranged, moving an atom of Ga in InGaO₃ by 2.0 Å, and another search could end elsewhere.", "Alone, the slab of GaN has rearranged, moving an atom of N by 2.1 Å. Its bare levels are that slab's, and the work is measured against it."]}, "run_times": ["structure search with the learned potential PET-MAD and D3 (132 atoms): 351 s on 16 vCPUs (Intel Xeon).", "r²SCAN+rVV10 potentials and edges of a bulk crystal in our DFT code, 2 runs (4 to 10 atoms): 6 s each on 16 vCPUs (AMD EPYC, Intel Xeon).", "HSE06 band edges of a bulk crystal in our DFT code, 2 runs (4 to 10 atoms): 8 to 9 s each on 16 vCPUs (AMD EPYC, Intel Xeon).", "r²SCAN+rVV10 relaxation of a slab in our DFT code, 5 runs (60 to 132 atoms): 77 to 419 s each on 16 vCPUs (AMD EPYC, Intel Xeon).", "r²SCAN+rVV10 single point of a slab in our DFT code, 5 runs (60 to 132 atoms): 29 to 197 s each on 16 vCPUs (AMD EPYC, Intel Xeon)."]}